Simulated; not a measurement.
{"property": "ideal tensile strength", "host": "NiAl3", "host_structure": "cementite-type", "load": "tension along [0 1 0]", "series": ["Ideal strengths of cementite-type NiAl3", "The ideal strength of cementite-type crystals in tension along [0 1 0]"], "definition": "The crystal is stretched along [0 1 0], which is z, with its atoms and the other five stresses relaxed. The x axis is along [1 0 0]. The ideal strength is the first peak of the true stress against the engineering strain, along a path that keeps the cell's periodicity and the symmetry that the load leaves. It is an upper bound for a crystal with no defects, and real ones usually fail far below it.", "method": "r²SCAN, PBEsol and RPBE each relaxed the crystal and followed its own path, in VASP 6.6.1 (a patched build), in a cell of 16 atoms with 432 k-points and Methfessel–Paxton smearing of 0.2 eV. All values are from plane waves to 600 eV and the PAW datasets Ni_sv_GW and Al. Stresses were corrected for the basis's Pulay stress. An optimiser of ours relaxed whatever the load's symmetry leaves free, until what was left should change the stress by about 1% or 0.02 GPa, though a point, even the peak, can be some 6% high where the crystal is about to give way. The highest point was then nudged, within that symmetry, and relaxed again more tightly. A fall of under 2% or 0.12 GPa isn't counted as a peak. The peak is the highest calculated point, so its strain can be off by half a step, and its stress can be about 2% low. The runs had no spin, and at the highest stress a start from parallel moments found no lower state. r²SCAN's path was tested near its highest stress, and further back if it was unstable there. The test took the phonons by finite displacements (Phonopy), at Γ alone, and long waves in every direction from the elastic constants under that stress. It misses instabilities at other wavevectors, and any that has healed by that strain. Wavevectors are in the conventional cell's reciprocal vectors. There is no spin–orbit coupling, zero-point motion or temperature.", "known_errors": "On the cases calculated so far, the main method missed its check against published measurements, most of them taken from abstracts or at second hand: the limit in tension should be at least the strength of the best whiskers, nanowires and sheets, and was 2.4 times that at the median of 31 axes. But it was over 10% below in 5, mostly fcc metals along [1 1 0], whose measurements are themselves doubtful. Over all, the order was right in 84% of the pairs whose measurements differ by over 30%. In a sample of cases, a finer k-mesh with less smearing moved most peaks by under 1%, but several metals' by up to 7%. Where a curve pauses, the mesh can also decide whether that pause counts as the first peak, and so change the value severalfold. Single points in a second code, our DFT code, on the same structures gave most peak stresses within 2%, and all over 1 GPa within 6%. A metal's first slope is less certain than its peak. ", "peak_stress_GPa": {"r2SCAN": 14.1, "PBEsol": 13.9, "RPBE": 12.4}, "agreement": "The methods span 1.7 GPa, or 13% of their mean size.", "strain_at_the_peak_percent": {"r2SCAN": 13.5, "PBEsol": 13.8, "RPBE": 13.2}, "how_the_path_ends": {"r2SCAN, PBEsol and RPBE": "The stress passes through a smooth peak."}, "earlier_instability": "In r²SCAN the path becomes unstable at about 11.3% strain and 12.9 GPa, which is 92% of its highest stress, by a long elastic wave that runs along about (1, 0, 0) in x, y and z and moves the atoms along (0, 1, 0). Beyond that the crystal would leave this path. It may fail there, or turn into a less symmetric form that carries more, which wasn't followed.", "peak_stress_over_modulus_under_this_load_r2SCAN": 0.084, "unstrained_crystal": {"space_group": "Pnma (62)", "conventional_cell_to_which_the_indices_refer": {"r2SCAN": {"a_ang": 6.576, "b_ang": 7.302, "c_ang": 4.758}, "PBEsol": {"a_ang": 6.574, "b_ang": 7.325, "c_ang": 4.777}, "RPBE": {"a_ang": 6.663, "b_ang": 7.445, "c_ang": 4.846}}, "modulus_under_this_load_from_the_elastic_constants_r2SCAN_GPa": 168, "the_same_from_a_parabola_through_the_path's_first_three_points_r2SCAN_GPa": 165, "structure_r2SCAN": {"cell_ang": [[6.576, 0.0, 0.0], [0.0, 0.0, 7.302], [0.0, -4.758, 0.0]], "atoms_ang": ["Ni 5.723 -4.492 1.825", "Ni 4.142 -2.113 5.476", "Ni 0.853 -0.266 5.476", "Ni 2.435 -2.645 1.825", "Al 0.062 -1.980 1.825", "Al 3.227 -4.359 5.476", "Al 6.515 -2.777 5.476", "Al 3.350 -0.399 1.825", "Al 1.123 -4.118 0.413", "Al 2.166 -1.740 6.889", "Al 5.454 -0.639 4.064", "Al 4.411 -3.018 3.238", "Al 5.454 -0.639 6.889", "Al 4.411 -3.018 0.413", "Al 1.123 -4.118 3.238", "Al 2.166 -1.740 4.064"]}}, "path_r2SCAN": {"columns": ["strain_percent", "stress_GPa", "energy_meV_per_atom", "volume_change_percent", "strain_along_x_percent", "strain_along_y_percent", "the_Al–Al_bond_that_stretches_most_ang"], "rows": ["0.0 | -0.01 | 0.0 | 0.0 | 0.0 | 0.0 | 2.824", "1.0 | 1.64 | 0.7 | 0.4 | -0.3 | -0.2 | 2.861", "2.5 | 4.15 | 4.5 | 1.2 | -0.8 | -0.4 | 2.921", "5.0 | 8.02 | 18.1 | 2.4 | -2.0 | -0.5 | 3.029", "7.5 | 9.87 | 37.7 | 3.3 | -3.8 | -0.2 | 3.171", "10.0 | 11.8 | 60.7 | 4.0 | -5.7 | 0.3 | 3.319", "12.5 | 13.8 | 87.5 | 4.6 | -7.6 | 0.7 | 3.453", "13.5 | 14.1 | 99.0 | 4.6 | -8.6 | 0.9 | 3.506", "15.0 | 13.6 | 116.1 | 4.3 | -10.5 | 1.3 | 3.591", "17.5 | 9.15 | 138.4 | 2.2 | -15.0 | 2.3 | 3.715"]}, "tests_of_stability_r2SCAN": {"columns": ["strain_percent", "lowest_phonon", "stiffness_of_the_softest_long_wave_GPa"], "rows": ["7.5 | 3.32 THz at Γ | 21.9", "10.0 | 3.10 THz at Γ | 7.1", "12.5 | 2.94 THz at Γ | -6.3"]}, "path_PBEsol_strain_percent_and_stress_GPa": "0.0 0.01; 1.0 1.54; 2.5 3.97; 5.0 7.55; 7.5 9.5; 10.0 11.7; 12.5 13.7; 13.8 13.9; 14.4 13.6; 15.0 12.8", "path_RPBE_strain_percent_and_stress_GPa": "0.0 -0.01; 1.0 1.35; 2.5 3.56; 5.0 6.49; 7.5 8.21; 10.0 10.3; 12.5 12.2; 13.2 12.4; 13.5 12.3; 13.8 12.2; 14.1 12.0; 14.4 11.7; 15.0 11.2", "at_the_highest_stress_r2SCAN": {"space_group": "Pnma (62)", "stresses_xx_yy_zz_yz_xz_xy_GPa_tension_positive": [-0.02, -0.02, 14.1, 0.0, 0.0, 0.0], "bonds_in_the_cell_with_their_lengths_unstrained_and_here_ang": ["4 Al–Al: 2.82 to 3.51", "8 Ni–Al: 2.43 to 2.67", "8 Al–Al: 2.77 to 2.90", "8 Ni–Al: 2.46 to 2.56", "8 Ni–Al: 2.43 to 2.46", "4 Ni–Al: 2.43 to 2.44", "8 Al–Al: 2.83 to 2.84", "2 more sets", "8 Al–Al: 2.73 to 2.67", "4 Al–Al: 2.71 to 2.65", "4 Ni–Al: 2.67 to 2.55"], "structure": {"cell_ang": [[6.008, 0.0, 0.0], [0.0, 0.0, 8.288], [0.0, -4.801, 0.0]], "atoms_ang": ["Ni 5.206 -4.439 2.072", "Ni 3.806 -2.039 6.216", "Ni 0.802 -0.362 6.216", "Ni 2.202 -2.762 2.072", "Al -0.120 -1.982 2.072", "Al 3.124 -4.382 6.216", "Al 6.128 -2.820 6.216", "Al 2.884 -0.419 2.072", "Al 1.008 -3.999 0.319", "Al 1.996 -1.598 7.969", "Al 5.000 -0.803 4.463", "Al 4.012 -3.203 3.825", "Al 5.000 -0.803 7.969", "Al 4.012 -3.203 0.319", "Al 1.008 -3.999 3.825", "Al 1.996 -1.598 4.463"]}}, "run_times": ["r²SCAN relaxation of the crystal, in VASP (16 atoms): 3,705 s on 32 vCPUs (AMD EPYC).", "r²SCAN relaxations along the path, in VASP, 4 runs (16 atoms): 842 to 1,720 s each on 32 vCPUs (AMD EPYC, Intel Xeon).", "r²SCAN single point at the peak, and a trial of moments, in VASP (16 atoms): 918 s on 32 vCPUs (AMD EPYC).", "r²SCAN phonons and stiffness of the unstrained crystal, in VASP (16 atoms): 7,129 s on 32 vCPUs (AMD EPYC).", "r²SCAN phonons and stiffness of the strained crystal, in VASP, 3 runs (16 atoms): 6,346 to 7,834 s each on 32 vCPUs (AMD EPYC).", "PBEsol relaxation of the crystal, in VASP (16 atoms): 591 s on 32 vCPUs (AMD EPYC).", "PBEsol relaxations along the path, in VASP, 2 runs (16 atoms): 1,053 to 1,388 s each on 32 vCPUs (AMD EPYC).", "RPBE relaxation of the crystal, in VASP (16 atoms): 1,046 s on 32 vCPUs (AMD EPYC).", "RPBE relaxations along the path, in VASP, 3 runs (16 atoms): 982 to 1,322 s each on 32 vCPUs (AMD EPYC)."]}